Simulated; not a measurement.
{"material": "I4/m Ba₂CaWO₆(112) on F-43m AlSb(110)", "family": "junctions of semiconductors and insulators", "design": {"substrate": "AlSb", "film": "Ba2CaWO6", "fit": 1}, "method": "One abrupt interface between two stoichiometric slabs in vacuum, at 0 K, with the film strained to the substrate. Indices are on the axes of each space group's standard setting. Each crystal was relaxed beforehand in r²SCAN+rVV10 in VASP. The learned potential PET-MAD ranked its faces and endings, and with D3 chose the arrangement, and but for magnetic metals and some other magnets set the film's thinning and inner displacements and each slab's far face, which DFT holds as they are. r²SCAN+rVV10 in our DFT code (PAW, 480 eV, dipole correction) relaxed up to 6 Å on each side of the interface, and the same atoms of each slab alone, for up to three pairs of endings. The values are those of the pair with the highest work of separation less the cost of its two cuts, which is the potential's less what the bare slabs gain in DFT. Band edges are those of the unstrained bulk crystals in HSE06, plus any spin–orbit shift from r²SCAN in VASP, lined up by the atoms' potentials in each slab's middle, and followed to the interface along any field there.", "check_against_measurements": {"summary": "The valence offsets were compared with published measurements on 103 pairs, whatever face was measured, and the conduction offsets on 40, many of them derived from measured gaps. They were 0.91 and 0.93 eV off (root mean square). Half of the valence offsets were within 0.38 eV, but 19 missed by over 1 eV, and the worst by 3.9 eV. Sorted afterwards, those with a face that is said to be made neutral by a partly filled plane, or with a warning of a field, did no better than predicting no change, and those with a gap of over 6 eV were about 1.2 eV off. The work and the dipole are unchecked. About a fifth of the library was added after this comparison: most of its magnets, ordered alloys and semimetals, every crystal of over 24 atoms, and those with Pr, Nd or a noble gas.", "properties": {"valence offset": {"bar": "missed, with a mean error in a change of 0.92 eV, against a bar of 0.35 and 1.76 for predicting no change", "least_change_taken_as_resolved": "0.95 eV"}, "conduction offset": {"bar": "missed, with a mean error in a change of 0.70 eV, against a bar of 0.35 and 1.42 for predicting no change", "least_change_taken_as_resolved": "0.95 eV"}}}, "known_limit": "Our DFT code often warns that a k-mesh, which is shifted off Γ, lacks the crystal's symmetry. For 107 bulk crystals with that warning, the HSE06 gaps were within 0.1 eV of VASP's. Its effect on the slabs is untested.", "warnings": ["Nothing tests how far the two crystals would react in time, or whether this interface could be grown. Other faces, endings or oxygen contents can give very different values."], "caution": "Some of these results are doubtful; see the notes after them.", "substrate": {"formula": "AlSb", "space_group": "F-43m", "lattice_lengths_A": [6.165, 6.165, 6.165], "face": "(110)", "cells_in_the_ending": 1, "outer_planes_before_relaxing": "AlSb, AlSb at 2.2 Å", "on_the_relaxed_bare_face": "each element's outermost atom lies at a depth of 0.0 Å for Sb and 0.8 Å for Al", "hse06_gap_eV": 1.55, "r2scan_rvv10_gap_without_spin_orbit_coupling_eV": 1.45, "spin_orbit_coupling_included": true, "bare_ionisation_energy_eV": 5.07, "bare_electron_affinity_eV": 3.51}, "film": {"formula": "Ba2CaWO6", "space_group": "I4/m", "lattice_lengths_A": [5.925, 5.925, 8.382], "face": "(112)", "cells_in_the_ending": 1, "outer_planes_before_relaxing": "O₂, Ba₂CaWO₂ at 1.6 Å, O₄ at 3.1 Å (the cut goes through a plane of O₄, and leaves it partly filled, with O₂)", "on_the_relaxed_bare_face": "each element's outermost atom lies at a depth of 0.0 Å for O, 1.0 Å for Ca, 1.0 Å for Ba and 1.4 Å for W", "note": "The lattice lengths are the unstrained crystal's, and the bare levels the strained film's.", "hse06_gap_eV": 4.25, "r2scan_rvv10_gap_without_spin_orbit_coupling_eV": 3.27, "spin_orbit_coupling_included": true, "bare_ionisation_energy_eV": 6.99, "bare_electron_affinity_eV": 2.75}, "fit": "1 cell of Ba₂CaWO₆(112) on 2 of AlSb(110), with [11-1] along [001], in 53.8 Å² and 114 atoms; the film is strained by +4.1% and +4.0% in the plane and −2.6% along its normal", "values": {"valence_offset_eV": -3.13, "conduction_offset_eV": -0.44, "work_of_separation_J_per_m2": 1.14, "shortest_distance_across_A": 1.75, "interface_dipole_eV": -1.2, "alignment": "staggered (type II), with the lower conduction edge in Ba₂CaWO₆ and the higher valence edge in AlSb"}, "standard_errors": {}, "definitions": {"valence_offset_eV": "The film's valence edge less the substrate's.", "conduction_offset_eV": "The film's conduction edge less the substrate's.", "work_of_separation_J_per_m2": "The energy to part the interface into two relaxed slabs, with the film still strained.", "shortest_distance_across_A": "The shortest distance between an atom of the substrate and one of the film.", "interface_dipole_eV": "How far joining raises the film's levels against the substrate's, from where a common vacuum level puts them."}, "search": ["the learned potential PET-MAD, with D3's dispersion, relaxed 32 placings of 2 pairs of endings, and has a work of separation of 1.16 J/m² for this one", "AlSb ends, before relaxing and in one cell of its face, in AlSb, AlSb at 2.2 Å", "Ba₂CaWO₆ ends, before relaxing and in one cell of its face, in O₂, Ba₂CaWO₂ at 1.6 Å, O₄ at 3.1 Å (the cut goes through a plane of O₄, and leaves it partly filled, with O₂)"], "other_endings": ["in the same DFT with Ba₂CaWO₆ ending in O₂, Ba₂CaWO₂ at 1.4 Å, O₄ at 2.8 Å (the cut goes through a plane of O₄, and leaves it partly filled, with O₂), which ranks 0.06 J/m² behind: valence offset −2.97 eV, conduction offset −0.28 eV, dipole −1.55 eV and work of separation 1.05 J/m², with a bare ionisation energy of 6.49 eV for Ba₂CaWO₆ and O–Al nearest across (its joined cell's furthest atom, of Al, moved 0.88 Å)"], "bonding": "shortest distance across 1.75 Å (O–Al, the film's atom first); contacts within 1.17 times their covalent radii and 0.7 Å of both atoms' shortest: O–Al 1.9 per nm² at 1.75 Å, Ca–Sb 3.7 per nm² at 3.55 Å, Ba–Sb 3.7 per nm² at 3.84 Å", "structure": {"cell_A": [[0.0, 6.165, 0.0], [-8.719, 0.0, 0.0], [0.0, 0.0, 57.6]], "symbols": "Al Sb Al Sb Al Sb Al Sb Al Sb Al Sb Al Sb Al Sb Al Sb Al Sb Al Sb Al Sb Al Sb Al Sb Al Sb Al Sb Al Sb Al Sb Al Sb Al Sb Al Sb Al Sb O O O Ba Ba Ca W O O O O O O Ba Ba Ca W O O O O O O Ba Ba Ca W O O O O O O Ba Ba Ca W O O O O O O Ba Ba Ca W O O O O O O Ba Ba Ca W O O O O O O Ba Ba Ca W O O O", "substrate_atoms": 44, "positions_from_the_learned_potential_A": [[-4.37, 0.49, 7.85], [-2.18, 1.73, 7.04], [-2.18, 3.06, 9.37], [-4.36, 4.61, 9.51], [-4.36, 0.02, 11.67], [-2.18, 1.57, 11.62], [-2.18, 3.08, 13.82], [-4.36, 4.62, 13.82], [-4.36, 0.0, 16.0], [-2.18, 1.54, 16.0], [-2.18, 3.08, 18.18], [-4.36, 4.62, 18.18], [-4.36, 0.0, 20.36], [-2.18, 1.54, 20.36], [-2.18, 3.08, 22.54], [-4.36, 4.62, 22.54], [-4.36, 6.14, 24.73], [-2.2, 1.54, 24.71], [-2.16, 3.04, 26.93], [-4.36, 4.6, 26.92], [-4.37, 0.55, 28.55], [-2.07, 1.67, 29.18], [-0.01, 0.49, 7.85], [-6.54, 1.73, 7.04], [-6.54, 3.06, 9.37], [-8.72, 4.61, 9.51], [-0.0, 0.02, 11.67], [-6.54, 1.57, 11.62], [-6.54, 3.08, 13.82], [-8.72, 4.62, 13.82], [0.0, 0.0, 16.0], [-6.54, 1.54, 16.0], [-6.54, 3.08, 18.18], [0.0, 4.62, 18.18], [-8.72, 0.0, 20.36], [-6.54, 1.54, 20.36], [-6.54, 3.08, 22.54], [-8.72, 4.62, 22.54], [-0.0, 0.02, 24.72], [-6.52, 1.55, 24.71], [-6.57, 3.04, 26.94], [-0.0, 4.6, 26.86], [-0.01, 6.06, 29.09], [-6.66, 1.67, 29.19], [-0.05, 3.47, 50.49], [-4.39, 6.15, 50.56], [-6.33, 1.31, 49.24], [-2.11, 4.33, 49.52], [-6.71, 4.33, 49.51], [-0.05, 1.51, 49.56], [-4.4, 1.14, 49.2], [-2.47, 1.33, 49.22], [-4.4, 0.13, 47.7], [-4.42, 3.03, 48.75], [-0.05, 5.6, 47.98], [-8.72, 2.79, 47.74], [-2.0, 4.26, 46.59], [-6.72, 1.14, 46.48], [-2.11, 1.17, 46.46], [-4.4, 4.26, 46.58], [-0.05, 4.27, 46.58], [-6.81, 4.36, 46.53], [-0.03, 2.93, 45.17], [-0.11, 5.67, 45.21], [-4.39, 2.55, 45.02], [-4.32, 5.97, 44.99], [-6.35, 1.14, 43.69], [-2.17, 4.28, 43.66], [-6.62, 4.28, 43.65], [-0.03, 1.2, 43.65], [-4.39, 1.2, 43.65], [-2.44, 1.25, 43.61], [-4.39, 6.01, 42.28], [-4.47, 2.59, 42.32], [-0.03, 5.63, 42.14], [-8.68, 2.89, 42.1], [-1.99, 4.22, 40.81], [-6.53, 1.2, 40.78], [-2.26, 1.19, 40.76], [-4.39, 4.28, 40.77], [-0.03, 4.28, 40.77], [-6.8, 4.33, 40.73], [-0.03, 2.92, 39.4], [-0.11, 5.67, 39.44], [-4.39, 2.55, 39.25], [-4.32, 5.97, 39.21], [-6.35, 1.14, 37.92], [-2.17, 4.28, 37.89], [-6.62, 4.28, 37.87], [-0.03, 1.19, 37.88], [-4.39, 1.19, 37.88], [-2.44, 1.24, 37.84], [-4.39, 6.0, 36.51], [-4.47, 2.58, 36.55], [-0.03, 5.63, 36.36], [-8.68, 2.89, 36.33], [-1.96, 4.21, 34.98], [-6.68, 1.2, 35.14], [-2.04, 1.21, 35.12], [-4.38, 4.28, 34.98], [-0.02, 4.28, 34.94], [-6.8, 4.27, 34.93], [-0.03, 2.98, 33.5], [-0.05, 5.73, 33.71], [-4.36, 2.1, 34.05], [-4.38, 5.47, 32.88], [-6.27, 1.02, 32.43], [-2.15, 4.34, 31.97], [-6.6, 4.33, 31.97], [-0.01, 1.1, 32.03], [-4.37, 1.25, 32.48], [-2.48, 1.0, 32.41], [-4.37, 2.66, 31.37], [-0.01, 5.38, 30.69]], "relaxed_positions_A": [[-4.37, 0.49, 7.85], [-2.18, 1.73, 7.04], [-2.18, 3.06, 9.37], [-4.36, 4.61, 9.51], [-4.36, 0.02, 11.67], [-2.18, 1.57, 11.62], [-2.18, 3.08, 13.82], [-4.36, 4.62, 13.82], [-4.36, 0.0, 16.0], [-2.18, 1.54, 16.0], [-2.18, 3.08, 18.18], [-4.36, 4.62, 18.18], [-4.36, 0.0, 20.36], [-2.18, 1.54, 20.36], [-2.18, 3.08, 22.54], [-4.36, 4.62, 22.54], [-4.36, 6.14, 24.72], [-2.2, 1.53, 24.71], [-2.16, 3.04, 26.91], [-4.36, 4.61, 26.95], [-4.37, 0.54, 28.61], [-2.06, 1.67, 29.19], [-0.01, 0.49, 7.85], [-6.54, 1.73, 7.04], [-6.54, 3.06, 9.37], [-8.72, 4.61, 9.51], [-0.0, 0.02, 11.67], [-6.54, 1.57, 11.62], [-6.54, 3.08, 13.82], [-8.72, 4.62, 13.82], [0.0, 0.0, 16.0], [-6.54, 1.54, 16.0], [-6.54, 3.08, 18.18], [0.0, 4.62, 18.18], [-8.72, 0.0, 20.36], [-6.54, 1.54, 20.36], [-6.54, 3.08, 22.54], [-8.72, 4.62, 22.54], [-0.0, 0.0, 24.73], [-6.53, 1.53, 24.71], [-6.57, 3.04, 26.91], [-0.0, 4.59, 26.89], [-0.01, 6.07, 29.09], [-6.68, 1.67, 29.19], [-0.05, 3.51, 50.5], [-4.38, 6.2, 50.56], [-6.33, 1.35, 49.24], [-2.11, 4.38, 49.52], [-6.71, 4.37, 49.52], [-0.04, 1.55, 49.57], [-4.4, 1.19, 49.2], [-2.47, 1.37, 49.22], [-4.4, 0.18, 47.71], [-4.41, 3.07, 48.75], [-0.04, 5.64, 47.99], [-8.71, 2.83, 47.75], [-1.99, 4.3, 46.59], [-6.72, 1.18, 46.48], [-2.1, 1.21, 46.47], [-4.39, 4.31, 46.58], [-0.04, 4.31, 46.58], [-6.8, 4.4, 46.54], [-0.02, 2.97, 45.17], [-0.1, 5.71, 45.21], [-4.39, 2.59, 45.03], [-4.32, 6.01, 44.99], [-6.34, 1.18, 43.7], [-2.16, 4.32, 43.67], [-6.62, 4.32, 43.65], [-0.03, 1.24, 43.66], [-4.39, 1.24, 43.66], [-2.43, 1.29, 43.62], [-4.38, 6.05, 42.29], [-4.46, 2.63, 42.33], [-0.03, 5.67, 42.14], [-8.68, 2.93, 42.1], [-1.98, 4.27, 40.81], [-6.52, 1.24, 40.78], [-2.26, 1.24, 40.76], [-4.39, 4.32, 40.77], [-0.03, 4.32, 40.77], [-6.79, 4.37, 40.73], [-0.02, 2.97, 39.4], [-0.1, 5.71, 39.44], [-4.39, 2.59, 39.25], [-4.32, 6.01, 39.22], [-6.34, 1.18, 37.92], [-2.16, 4.32, 37.89], [-6.62, 4.32, 37.88], [-0.03, 1.24, 37.88], [-4.39, 1.24, 37.88], [-2.43, 1.29, 37.84], [-4.38, 6.05, 36.51], [-4.46, 2.63, 36.55], [-0.03, 5.67, 36.37], [-8.68, 2.93, 36.33], [-1.96, 4.25, 35.0], [-6.68, 1.26, 35.13], [-2.04, 1.27, 35.11], [-4.38, 4.33, 34.95], [-0.01, 4.33, 34.94], [-6.79, 4.32, 34.95], [-0.02, 3.01, 33.52], [-0.05, 5.77, 33.72], [-4.36, 2.14, 34.07], [-4.37, 5.49, 32.84], [-6.27, 1.05, 32.47], [-2.14, 4.35, 31.93], [-6.6, 4.35, 31.94], [-0.01, 1.12, 32.03], [-4.37, 1.28, 32.5], [-2.47, 1.05, 32.46], [-4.38, 2.67, 31.37], [-0.01, 5.4, 30.71]], "largest_force_eV_per_A": 0.077}, "notes_on_the_results": {"warnings": ["In the slab of Ba₂CaWO₆, the elements' potentials have shifted from the bulk's by amounts that differ by 0.62 eV, and their mean places its edges.", "Ba₂CaWO₆'s bare levels, and so the dipole, are those of its partly filled plane, and may be far from a real surface's. So may the line-up, where the crystals hardly bond."]}, "run_times": ["structure search with the learned potential PET-MAD and D3 (114 atoms): 354 s on 16 vCPUs (AMD EPYC).", "r²SCAN+rVV10 potentials and edges of a bulk crystal in our DFT code, 2 runs (2 to 10 atoms): 8 to 16 s each on 16 vCPUs (AMD EPYC, Intel Xeon).", "HSE06 band edges of a bulk crystal in our DFT code, 2 runs (2 to 10 atoms): 11 to 15 s each on 16 vCPUs (AMD EPYC).", "r²SCAN+rVV10 relaxation of a slab in our DFT code, 5 runs (44 to 114 atoms): 47 to 551 s each on 16 vCPUs (Intel Xeon).", "r²SCAN+rVV10 single point of a slab in our DFT code, 5 runs (44 to 114 atoms): 44 to 461 s each on 16 vCPUs (Intel Xeon)."]}